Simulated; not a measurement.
{"title": "Ordered monolayers of R–SH (R = octadecyl) on bare Ru(0001)", "method": "Plane-wave PAW DFT in VASP 6.6.1, at 0 K with no vibrations. rev-vdW-DF2 relaxed the structures, and r²SCAN+rVV10, optB88-vdW and BEEF-vdW are single points on those. The three vdW-DFs use VASP's recommended PAW datasets at 500 eV, and r²SCAN+rVV10 harder ones at 600 eV. The single points have real-space projectors, a dipole correction and on a metal a finer mesh of k-points than the relaxations. Smearing is Gaussian, of 0.15 eV on a metal and otherwise 0.03, and energies are extrapolated to none. At each density, rigid molecules with extended chains were packed from random starts, the learned potential PET-MAD-S with D3 relaxed and varied the best of those, and DFT relaxed the lowest few. The free molecule is the lowest of up to four conformers, with its chain extended.", "known_errors": "This kind of calculation missed our marks against measured monolayers, each of which was compared at its measured density, or else at the one with the lowest energy per molecule. For 33 layers the change of work function was off by 0.5 to 0.6 eV (69 to 87%, by the functional), mostly too negative, which is about as poor as guessing one value. Only 8 of those were measured from a clean face, and there rev-vdW-DF2 was off by 0.4 eV (56%). The tilts of 22 were off by 23° (109%), mostly too large. The thicknesses of 13 were off by 18%, and the densities of 18 by 19%, both mostly too small. The energies are unchecked. A second, harder search of 55 random layers found a packing over 0.1 eV lower for 3 of them, by up to 0.3 eV (16%). It moved their changes of work function, which depend strongly on the packing, by about 0.14 eV (12%) on average, and by up to 1.6 eV. Finer k-points moved 16 layers' energies by at most 0.02 eV (0.3% on average). The layer is a perfect crystal with at most three molecules in its cell, on a flat face. So small a cell can space the heads unevenly, which overstates a layer's crowding. A real layer has disordered chains, domains and pinholes, and may rebuild the face, as thiolates do on Cu, Ag and Au by binding adatoms. The search started from the stated form of the head, with acidic protons free to move, so another form may be lower. No barrier to forming the layer, or to its falling apart, was calculated. The energies leave out the entropy that a gas loses on binding, and any solvent, so they don't by themselves say which density forms. ", "face": {"name": "bare Ru(0001)", "made": "The slab was cut from the bulk crystal, with 4 atomic layers. The lowest 2 are held at the bulk's places. It keeps the lattice constants of r²SCAN+rVV10, and was relaxed again in each layer's own cell."}, "molecule": {"formula": "C₁₈H₃₈S", "smiles": "SCCCCCCCCCCCCCCCCCC", "R": "octadecyl"}, "equation": "R–SH → RS* + ½ H₂", "notation": "* marks what is on the face, and a negative energy is downhill from the clean face and the gas. A tilt is from the face's normal, and the thickness runs from the clean face's highest atom to each molecule's highest, both other than H, and is averaged over the cell's molecules. The change of work function is that of the vacuum level over the face, against that under the slab.", "layers": [{"molecules_per_nm²": 5.29, "area_per_molecule_Å²": 18.9, "molecules_in_the_cell": 1, "k_points": "10×10", "energy_of_the_equation_per_molecule_eV": {"rev-vdW-DF2": -3.55, "r²SCAN+rVV10": -3.7, "optB88-vdW": -4.01, "BEEF-vdW": -3.09}, "energy_per_area_in_rev-vdW-DF2_eV_per_nm²": -18.8, "change_of_work_function_eV": {"rev-vdW-DF2": -2.49, "r²SCAN+rVV10": -2.46, "optB88-vdW": -2.4, "BEEF-vdW": -2.26}, "work_function_of_the_clean_slab_eV": {"rev-vdW-DF2": 5.35, "r²SCAN+rVV10": 5.16, "optB88-vdW": 5.31, "BEEF-vdW": 5.23}, "tilt_of_each_tail_degrees": [2], "thickness_Å": 25.0, "gauche_bonds_within_the_cell's_tails": 0, "each_molecule's_bonds_to_the_face_Å": ["S–Ru 2.32, S–Ru 2.34, S–Ru 2.35"], "packings_relaxed_with_the_potential": 53, "DFT's_other_packings_above_it_eV_per_molecule": [0.06, 0.11]}, {"molecules_per_nm²": 4.54, "area_per_molecule_Å²": 22.0, "molecules_in_the_cell": 2, "k_points": "5×9", "energy_of_the_equation_per_molecule_eV": {"rev-vdW-DF2": -3.65, "r²SCAN+rVV10": -3.82, "optB88-vdW": -4.18, "BEEF-vdW": -2.96}, "energy_per_area_in_rev-vdW-DF2_eV_per_nm²": -16.6, "change_of_work_function_eV": {"rev-vdW-DF2": -1.95, "r²SCAN+rVV10": -1.94, "optB88-vdW": -1.89, "BEEF-vdW": -1.76}, "work_function_of_the_clean_slab_eV": {"rev-vdW-DF2": 5.37, "r²SCAN+rVV10": 5.16, "optB88-vdW": 5.32, "BEEF-vdW": 5.23}, "tilt_of_each_tail_degrees": [38, 37], "thickness_Å": 20.4, "gauche_bonds_within_the_cell's_tails": 0, "each_molecule's_bonds_to_the_face_Å": ["S–Ru 2.32, S–Ru 2.33, S–Ru 2.40", "S–Ru 2.36, S–Ru 2.37, S–Ru 2.92"], "packings_relaxed_with_the_potential": 80, "DFT's_other_packings_above_it_eV_per_molecule": [0.01, 0.08]}, {"molecules_per_nm²": 3.97, "area_per_molecule_Å²": 25.2, "molecules_in_the_cell": 1, "k_points": "9×9", "energy_of_the_equation_per_molecule_eV": {"rev-vdW-DF2": -3.64, "r²SCAN+rVV10": -3.82, "optB88-vdW": -4.19, "BEEF-vdW": -2.88}, "energy_per_area_in_rev-vdW-DF2_eV_per_nm²": -14.5, "change_of_work_function_eV": {"rev-vdW-DF2": -1.54, "r²SCAN+rVV10": -1.53, "optB88-vdW": -1.49, "BEEF-vdW": -1.36}, "work_function_of_the_clean_slab_eV": {"rev-vdW-DF2": 5.39, "r²SCAN+rVV10": 5.16, "optB88-vdW": 5.32, "BEEF-vdW": 5.23}, "tilt_of_each_tail_degrees": [46], "thickness_Å": 17.8, "gauche_bonds_within_the_cell's_tails": 0, "each_molecule's_bonds_to_the_face_Å": ["S–Ru 2.36, S–Ru 2.36"], "packings_relaxed_with_the_potential": 61, "DFT's_other_packings_above_it_eV_per_molecule": [0.07, 0.1]}], "between_the_densities": {"molecules_per_nm²_with_the_lowest_energy_per_molecule": {"rev-vdW-DF2": 4.54, "r²SCAN+rVV10": 4.54, "optB88-vdW": 3.97, "BEEF-vdW": 5.29}, "one_density_is_within_0.05_eV_of_the_lowest_in_every_method": false, "energy_of_each_added_molecule_eV": {"from 3.97 to 4.54 per nm²": {"rev-vdW-DF2": -3.7, "r²SCAN+rVV10": -3.8, "optB88-vdW": -4.1, "BEEF-vdW": -3.5}, "from 4.54 to 5.29 per nm²": {"rev-vdW-DF2": -2.9, "r²SCAN+rVV10": -3.0, "optB88-vdW": -3.0, "BEEF-vdW": -3.9}}, "note": "An added molecule's energy is a small difference between two layers, which magnifies their errors several times."}, "structure_of_one_layer": {"molecules_per_nm²": 4.54, "cell_Å": [[-9.44, 2.336, 0.0], [0.0, -4.671, 0.0], [0.0, 0.0, 48.0]], "atoms_Å": ["Ru -6.74 -0.78 1.00 held", "Ru -5.39 -1.56 3.13 held", "Ru -6.74 -0.78 5.26", "Ru -5.41 -1.53 7.32", "Ru -8.09 1.56 1.00 held", "Ru -6.74 0.78 3.13 held", "Ru -8.08 1.56 5.27", "Ru -6.73 0.79 7.39", "Ru -4.05 -0.78 1.00 held", "Ru -2.70 -1.56 3.13 held", "Ru -4.05 -0.78 5.29", "Ru -2.68 -1.55 7.36", "Ru -5.39 -3.11 1.00 held", "Ru -4.05 0.78 3.13 held", "Ru -5.39 -3.13 5.28", "Ru -4.06 0.75 7.38", "Ru -1.35 -0.78 1.00 held", "Ru 0.00 -1.56 3.13 held", "Ru -1.34 -0.78 5.28", "Ru 0.02 -1.57 7.33", "Ru -2.70 -3.11 1.00 held", "Ru -1.35 -3.89 3.13 held", "Ru -2.70 -3.12 5.25", "Ru -1.33 -3.90 7.33", "Ru 0.00 -3.11 1.00 held", "Ru -8.09 -1.56 3.13 held", "Ru 0.01 -3.10 5.25", "Ru -8.10 -1.57 7.36", "S -2.66 -3.21 9.10", "C -2.10 -3.94 10.72", "C -0.96 -3.15 11.35", "C -0.34 -3.92 12.52", "C 0.64 -3.09 13.35", "C 1.25 -3.87 14.51", "C 2.18 -3.03 15.40", "C 2.80 -3.81 16.56", "C 3.68 -2.96 17.46", "C 4.35 -3.75 18.58", "C 5.22 -2.90 19.51", "C 5.91 -3.70 20.61", "C 6.78 -2.84 21.53", "C 7.47 -3.65 22.63", "C 8.33 -2.80 23.56", "C 9.02 -3.61 24.67", "C 9.87 -2.76 25.61", "C 10.55 -3.58 26.71", "C 11.40 -2.73 27.65", "H -2.99 -3.98 11.37", "H -1.79 -4.96 10.45", "H -1.34 -2.17 11.71", "H -0.19 -2.94 10.59", "H 0.17 -4.82 12.12", "H -1.15 -4.29 13.19", "H 0.12 -2.20 13.75", "H 1.45 -2.71 12.69", "H 0.44 -4.30 15.14", "H 1.81 -4.75 14.12", "H 2.98 -2.60 14.77", "H 1.61 -2.17 15.80", "H 3.39 -4.66 16.15", "H 1.99 -4.27 17.16", "H 4.46 -2.46 16.85", "H 3.07 -2.14 17.90", "H 4.97 -4.56 18.14", "H 3.57 -4.27 19.19", "H 5.98 -2.37 18.90", "H 4.60 -2.10 19.96", "H 5.15 -4.23 21.21", "H 6.54 -4.49 20.15", "H 7.54 -2.31 20.93", "H 6.15 -2.05 21.99", "H 8.09 -4.44 22.17", "H 6.70 -4.18 23.23", "H 7.71 -2.00 24.02", "H 9.10 -2.27 22.96", "H 8.24 -4.14 25.25", "H 9.64 -4.40 24.21", "H 10.65 -2.23 25.02", "H 9.25 -1.97 26.07", "H 11.18 -4.36 26.25", "H 9.78 -4.12 27.29", "H 11.89 -3.34 28.43", "H 10.78 -1.97 28.16", "H 12.19 -2.20 27.10", "S -7.58 1.88 9.31", "C -6.32 2.79 10.34", "C -5.79 1.93 11.48", "C -4.81 2.72 12.36", "C -4.29 1.95 13.57", "C -3.32 2.76 14.42", "C -2.70 1.98 15.58", "C -1.79 2.82 16.46", "C -1.12 2.03 17.59", "C -0.24 2.88 18.50", "C 0.44 2.09 19.61", "C 1.30 2.95 20.54", "C 1.99 2.15 21.65", "C 2.85 3.01 22.57", "C 3.54 2.21 23.68", "C 4.40 3.06 24.61", "C 5.07 2.25 25.72", "C 5.96 3.09 26.64", "C 6.63 2.27 27.74", "H -5.49 3.13 9.69", "H -6.84 3.69 10.70", "H -5.30 1.04 11.06", "H -6.64 1.57 12.09", "H -5.31 3.65 12.70", "H -3.96 3.05 11.73", "H -3.80 1.02 13.24", "H -5.15 1.63 14.19", "H -2.51 3.15 13.78", "H -3.84 3.65 14.82", "H -3.51 1.54 16.20", "H -2.14 1.11 15.18", "H -2.37 3.66 16.90", "H -1.01 3.29 15.84", "H -1.90 1.52 18.20", "H -0.51 1.21 17.15", "H -0.86 3.69 18.95", "H 0.53 3.40 17.89", "H -0.33 1.57 20.21", "H 1.07 1.29 19.17", "H 2.07 3.47 19.93", "H 0.68 3.75 20.99", "H 1.22 1.63 22.25", "H 2.62 1.36 21.20", "H 2.22 3.80 23.03", "H 3.62 3.54 21.98", "H 4.16 1.41 23.22", "H 2.77 1.68 24.28", "H 5.18 3.58 24.01", "H 3.78 3.86 25.06", "H 4.29 1.75 26.33", "H 5.67 1.44 25.27", "H 5.36 3.91 27.08", "H 6.74 3.59 26.03", "H 7.26 2.90 28.39", "H 7.26 1.47 27.32", "H 5.87 1.79 28.39"]}, "run_times": ["rev-vdW-DF2 relaxation of a molecule in VASP, with the learned potential PET-MAD-S choosing the steps, 2 runs (57 atoms): 484 to 577 s each on 32 vCPUs (AMD EPYC).", "single points of a molecule in VASP, in rev-vdW-DF2, optB88-vdW, BEEF-vdW (57 atoms): 556 s on 32 vCPUs (AMD EPYC).", "single points of a molecule in VASP, in r²SCAN+rVV10 (57 atoms): 564 s on 32 vCPUs (AMD EPYC).", "rev-vdW-DF2 relaxation of a molecule in VASP, with the learned potential PET-MAD-S choosing the steps (2 atoms): 160 s on 8 vCPUs (AMD EPYC).", "single points of a molecule in VASP, in rev-vdW-DF2, optB88-vdW, BEEF-vdW (2 atoms): 206 s on 8 vCPUs (AMD EPYC).", "single points of a molecule in VASP, in r²SCAN+rVV10 (2 atoms): 183 s on 8 vCPUs (AMD EPYC).", "search over packings with the learned potential PET-MAD-S and D3, 2 runs (68 to 72 atoms): 493 to 568 s each on 16 vCPUs (AMD EPYC).", "rev-vdW-DF2 relaxation in VASP, with the learned potential PET-MAD-S choosing the steps, 13 runs (68 to 140 atoms): 9,447 to 32,952 s each on 32 vCPUs (AMD EPYC, Intel Xeon).", "rev-vdW-DF2 relaxation in VASP, with the learned potential PET-MAD-S choosing the steps, 8 runs (12 to 28 atoms): 1,042 to 5,072 s each on 16 vCPUs (AMD EPYC, Intel Xeon).", "single points in VASP, in rev-vdW-DF2, optB88-vdW, BEEF-vdW, 4 runs (68 to 140 atoms): 2,009 to 6,873 s each on 32 vCPUs (AMD EPYC, Intel Xeon).", "single points in VASP, in r²SCAN+rVV10, 6 runs (12 to 140 atoms): 2,171 to 16,402 s each on 32 vCPUs (AMD EPYC, Intel Xeon).", "single points in VASP, in rev-vdW-DF2, with spin, 3 runs (68 to 140 atoms): 1,336 to 2,860 s each on 32 vCPUs (AMD EPYC, Intel Xeon).", "single points in VASP, in rev-vdW-DF2, optB88-vdW, BEEF-vdW, 4 runs (12 to 28 atoms): 4,582 to 7,206 s each on 16 vCPUs (AMD EPYC, Intel Xeon).", "search over packings with the learned potential PET-MAD-S and D3 (140 atoms): 1,207 s on 32 vCPUs (AMD EPYC)."]}